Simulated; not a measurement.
{"formula": "La7Ag2Te2", "space_group": "Imm2", "property": "magnetic ground state among collinear orders", "method": {"name": "r²SCAN", "program": "dft", "known_error": "On metals with no moment on V to Ni or in an f shell in our tests, it told rightly whether a magnet has a net moment or is an antiferromagnet in 4 of 7, gave moments to 7 of 18 that have no magnetic order, and made weak magnets' moments several times too large. Its competing phases and elements may have used any of our builds. Put on one zero, their energies agreed within 0.13 meV per atom in nine of ten, but about one magnetic run in fifty ended in another state."}, "notes": ["The moments are spins alone, and a site's is that within a sphere whose radius is about 0.4 of its atom's shortest bond.", "A label such as La2 counts that element's sites, in the structure's order.", "The values with spin–orbit coupling rest on a further run, with no atom moved and the spins started along c. All the others leave it out.", "r²SCAN can give a metal moments that are too large, or that the real one lacks, and can choose the wrong order."], "caution": "Some of these results are doubtful; see the notes after them.", "values": {"magnetic_order": "antiferromagnetic", "kind_of_order_is_decided_in_this_method": true, "net_moment_μB_per_formula_unit": 0.0, "site_moments_μB": {"La2": [0.08, -0.08], "La3": [0.18, -0.18, 0.02, -0.02], "La4": [0.19, -0.19]}, "with_spin_orbit": {"sizes_of_spin_moments_μB": {"La": {"from": 0.01, "to": 0.19}}}, "without_it_on_the_same_k_points": {"sizes_of_spin_moments_μB": {"La": {"from": 0.01, "to": 0.19}}}, "list_of_orders": [{"order": "the ground state's order (spins opposed in none of the La3–La4 pairs at 3.82 Å, all of the La4–La4 pairs at 4.79 Å and all at 6.42 Å)", "energy_meV_per_magnetic_atom": -10.3}, {"order": "spins opposed in all of the La3–La4 pairs at 3.82 Å, none of the La4–La4 pairs at 4.79 Å and none at 6.42 Å (0.2 μB on only 2/5 of the La)", "energy_meV_per_magnetic_atom": -4.3}, {"order": "parallel spins (0.3 μB on only 1/5 of the La)", "energy_meV_per_magnetic_atom": 0}]}, "structure": {"cell": {"a": 4.256, "b": 17.106, "c": 10.2}, "sites": [["La", "2a", 0, 0, 0], ["La", "4d", 0, 0.119, 0.4104], ["La", "4d", 0, 0.317, 0.6149], ["La", "4d", 0, 0.3589, 0.2451], ["Ag", "4d", 0, 0.2411, 0.9178], ["Te", "2a", 0, 0, 0.6717], ["Te", "2b", 0, 0.5, 0.7534]], "relaxed_in": "r²SCAN", "starting_structure": "a guess, made by putting other elements into another crystal's structure, and relaxing or resizing it with learned potentials"}, "ground_state": {"method": "r²SCAN", "program": "dft", "energy_above_hull_meV_per_atom": 40}, "notes_on_the_results": {"notes": ["By their coarse meshes of k-points, the list's energies can be several meV off.", "Spins are parallel out to 4.26 Å, and opposed in all of the La4–La4 pairs at 4.83 Å and in none of the La3–La4 pairs at 5.73 Å. The spins form (011) layers 2.5 to 3.6 Å apart, three up and three down. The pairs that Te bridges at over 140° are La–Te–La at 6.43 Å (154°), all opposed.", "This is the lowest state found from five collinear starts. The list's distances and energies, per magnetic atom, are from rougher runs with fewer k-points, on the structure relaxed from parallel spins. With the two compared states relaxed and with the full k-points, this state lies 14.5 meV per magnetic atom below parallel spins. The list leaves out further states, from +4.4 up. The atoms that count as magnetic here are 3/7 of the La.", "In its magnetic order, a distortion strains the crystal by up to 0.3% and shifts atoms by up to 0.06 Å, which is averaged out in the structure that is given."]}}